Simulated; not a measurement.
{"reaction": "ScCl3 + SiHCl3 → Sc(SiCl3)Cl2 + HCl", "what": "Silylation in the gas: the SiCl3 of SiHCl3 takes the place of Cl on Sc, and that leaves with its H.", "about": "One reaction of two uncharged molecules in the gas. The first is a precursor for atomic layer or chemical vapour deposition, a fragment of one or the product of its earlier exchanges, and the other a co-reactant, etchant, by-product or radical that it may meet. Such reactions run where doses overlap, and are only analogues of those on a surface. The reaction was listed by rule, so the same pair may react faster in another way, and its molecules may never have been made. Each is taken as a monomer, though some, such as BH3 and many of Al's, dimerise. Formulas show which atoms are joined, and no multiple bonds.", "method": {"program": "PySCF 2.15.1, in Gaussian basis sets with density fitting. Elements beyond Kr have scalar-relativistic core potentials, and lighter ones no relativity.", "search": "The learned potential OrbMol-v2 searched each molecule's shapes, conformers and spins. It sought the path from random guesses with the bonds half made, and by drawing the free molecules together, and followed each saddle down on both sides. Isomers of one complex are taken to interconvert freely.", "structures": "The lowest few forms of each molecule and the lowest path's saddles were relaxed in ωB97X-D3(BJ), in def2-TZVP with def2-SVP on C and H. So were that path's intermediates, and the reactants' complex and the deepest one where the potential binds them by over 34 kJ/mol, in one whole spin. That functional also gave the harmonic vibrations (by finite differences), the dipoles, the Mayer bond orders and the Hirshfeld charges, whose free atoms are spherical, spin-restricted Hartree–Fock ones.", "energies": "Single points on those structures in def2-TZVPD, with no counterpoise correction. ωB97M-V is the main method, and each molecule has the spin that is lowest in it. Open shells are unrestricted, and so is a singlet saddle, pair's complex or molecule with a partly filled d shell, where ωB97X-D3(BJ) finds that lower. Those states were tested for stability only in that functional, from which the others start. The d⁰ molecules of Cr, Ru and Os were tested too, unless a doubt says otherwise, but are taken as open shells only where all four functionals prefer that by 8 kJ/mol or more, since exact exchange favours it. Other singlet molecules are restricted and untested. r²SCAN has no exact exchange, and usually puts barriers too low. Spin–orbit coupling is left out, but for the levels of free O, OH and halogen atoms, which are from separate first-order PBE0 runs in our DFT code.", "CCSD(T)": "On restricted Hartree–Fock orbitals with a frozen core, in def2-TZVPP, plus MP2's change on going to def2-QZVPP. It isn't extrapolated to a complete basis. Transition metals' outer s and p shells, and the d shells of Ga to Br and In to I, are correlated in these valence bases with no counterpoise correction, which overbinds their saddles and complexes (by up to 26 kJ/mol, or 39%, in a few tests in MP2).", "thermal_terms": "Ideal gases at 1 bar, of rigid rotors with unscaled harmonic vibrations, each in one conformer. The entropy of modes under about 100 cm⁻¹ is damped by Grimme's formula. All the methods share these terms.", "rates": "Transition-state theory from the free reactants over each saddle, with Eckart's tunnelling. That is in series with their meeting, as hard spheres 5 Å across, and with the products' parting, by detailed balance with such a meeting (or for a single product, with its falling apart at kT/h). They're forward rates, in the limit of high pressure, with any complex in a steady state. An error of 10 kJ/mol changes one eightfold at 300 °C. The shared entropies' error can be tenfold too, and isn't in the spread."}, "known_errors": ["Against measurements on small molecules, ωB97M-V missed three of our five marks. Its reaction enthalpies are off by 7 kJ/mol on average (8%) in 27 cases with no transition metal, which passed, and by 20 (24%) in 14 with one, which missed. Its 16 rates of abstraction are off threefold on average, which passed. Its 12 other rates are off twentyfold, and their changes between like cases by 106%, which missed. The worst are its only two of transition metals: Ti(NMe2)4 with NH3 is ten million times too slow, for no known reason, and Fe(CO)4 with H2, which changes spin, 20,000 times too fast. Its 20 activation energies are off by 7 kJ/mol (42%), which missed. In that order CCSD(T), which lacks that Ti case, is off by 6%, 16%, elevenfold, eightfold and 21%. Four more cases have no calculated rate. Nearly all the rates are of silanes and germanes, and none is of Mo, W, Ru, Rh or Ir, nor of an exchange between centres, a silylation, an addition to an oxo or a transfer of O.", "In 47 random cases with a rate, most of them small, a separate search from other random starts gave one over ten times higher in 1 (2%), by 300,000 times, and over ten times lower in 2.", "DFT refines only the potential's lowest saddle for a stage, unless that fails. "], "molecules": {"ScCl3": {"spin": "singlet", "reacting_bonds": ["Sc–Cl 2.27 Å, order 1.09"], "charges_e": ["Sc +0.70"], "dipole_D": 0.01, "symmetry_number": 6}, "SiHCl3": {"spin": "singlet", "reacting_bonds": ["H–Si 1.47 Å, order 0.94"], "dipole_D": 0.83, "symmetry_number": 3}, "Sc(SiCl3)Cl2": {"spin": "singlet", "reacting_bonds": ["Sc–Si 2.62 Å, order 0.70"], "charges_e": ["Sc +0.49"], "dipole_D": 1.31, "symmetry_number": 1}, "HCl": {"spin": "singlet", "reacting_bonds": ["H–Cl 1.28 Å, order 0.99"], "dipole_D": 1.26, "symmetry_number": 1}}, "reaction_enthalpy_at_298_K_kJ_mol": {"ωB97M-V": 146.5, "PW6B95-D3(BJ)": 140.5, "PBE0-D3(BJ)": 139.4, "r²SCAN-D4": 148.9, "CCSD(T)": 147.1, "range": "9.5 kJ/mol, 7% of their mean size", "signs": "agree"}, "of_which_zero_point_kJ_mol": -7.3, "reaction_entropy_at_298_K_J_mol_K": -6.5, "ωB97M-V_reaction_free_energy_at_1_bar_kJ_mol": {"100 °C": 149.7, "200 °C": 151.3, "300 °C": 152.8, "400 °C": 154.4}, "paths": [{"whole_spin": "singlet", "tries": 192, "path": "The lowest that one search found. A lower one may exist.", "another_search": "Those tries were in two searches, and the other's path is 1.4 powers of ten slower at 300 °C in ωB97M-V.", "stages": [{"no_barrier": "On the potential the free products can fall together into the reactants' complex with no barrier. ωB97X-D3(BJ) single points at 19 places on that approach, from +1 to -223 kJ/mol over those molecules in their lowest spins, show none over 4 kJ/mol, though one between two of them wouldn't show, and that functional and basis tend to bind more than ωB97M-V does."}], "lowest_complexes_found": [{"what": "the reactants' complex", "enthalpy_over_the_free_reactants_at_298_K_kJ_mol": {"ωB97M-V": -58.8, "PW6B95-D3(BJ)": -60.1, "PBE0-D3(BJ)": -59.1, "r²SCAN-D4": -57.4, "range": "2.7 kJ/mol, 5% of their mean size", "signs": "agree"}, "entropy_at_298_K_J_mol_K": -150.7, "parting": ["Sc–Cl 2.30 Å, order 0.99", "H–Si 1.46 Å, order 0.95"], "forming": ["Sc–Si 3.67 Å, order 0.00", "H–Cl 3.03 Å, order 0.00"], "other_bonds_between_the_two": ["Sc–Cl 2.60 Å, order 0.38"], "charge_on_the_first_reactants_atoms_e": -0.3}]}], "rates": {"caution": "Some of these results are doubtful; see the notes after them.", "no_saddle": "The methods enter only by the reaction's free energy, so their agreement says nothing of the rate's error.", "°C": [100, 200, 300, 400], "log10_rate_constant_cm3_per_molecule_and_s": {"ωB97M-V": [-30.4, -26.1, -23.2, -21.3], "PW6B95-D3(BJ)": [-29.5, -25.4, -22.7, -20.8], "PBE0-D3(BJ)": [-29.4, -25.3, -22.6, -20.7], "r²SCAN-D4": [-30.7, -26.3, -23.5, -21.4], "CCSD(T)": [-30.4, -26.1, -23.3, -21.3], "range": [1.3, 1.0, 0.9, 0.7]}, "ωB97M-V_log10_chance_per_collision": [-20.8, -16.5, -13.8, -11.8], "ωB97M-V_limited_at_300_°C_by": "the products' parting, so this is only a ceiling, and the need to line up can make the real rate far lower", "notes_on_the_results": {"caution": ["The other search's path has a saddle, whose enthalpy in ωB97M-V is +114 kJ/mol over the free reactants, and gives a log10 rate constant of -24.6 at 300 °C. The path here may go through as narrow a pass, whose entropy its ceiling leaves out, so the real rate may be as low as that."]}}, "doubts": ["Some of these results are doubtful; see the notes after them."], "notes_on_the_results": {"doubts": ["The other search's path has a saddle, whose enthalpy in ωB97M-V is +114 kJ/mol over the free reactants, and gives a log10 rate constant of -24.6 at 300 °C. The path here may go through as narrow a pass, whose entropy its ceiling leaves out, so the real rate may be as low as that.", "In the product an atom bridges the metal and a Si (Si–Cl 2.32 Å, order 0.65), which its formula doesn't show."]}, "run_times": ["search over shapes, conformers and spins, with the learned potential OrbMol-v2, 4 runs (2 to 7 atoms): 10 to 22 s each on 4 vCPUs (AMD EPYC).", "ωB97X-D3(BJ) relaxations and vibrations, and single points in four functionals, in PySCF, 3 runs (4 to 7 atoms): 77 to 744 s each on 8 vCPUs (AMD EPYC, Intel Xeon).", "ωB97X-D3(BJ) relaxations and vibrations, and single points in four functionals, in PySCF (2 atoms): 8 s on 4 vCPUs (AMD EPYC).", "search for a reaction's path, with the learned potential OrbMol-v2, 2 runs (9 atoms): 230 to 345 s each on 16 vCPUs (AMD EPYC).", "ωB97X-D3(BJ) saddle search and vibrations, and single points in four functionals, in PySCF (9 atoms): 1,989 s on 16 vCPUs (AMD EPYC).", "ωB97X-D3(BJ) relaxation of a complex, its vibrations, and single points in four functionals, in PySCF, 2 runs (9 atoms): 955 to 968 s each on 16 vCPUs (AMD EPYC, Intel Xeon).", "CCSD(T) in a triple-zeta basis, and MP2 in that and a quadruple-zeta one, in PySCF, 2 runs (7 to 9 atoms): 1,132 to 2,051 s each on 16 vCPUs (AMD EPYC).", "ωB97X-D3(BJ) single points along a path, in PySCF (9 atoms): 139 s on 16 vCPUs (AMD EPYC).", "CCSD(T) in a triple-zeta basis, and MP2 in that and a quadruple-zeta one, in PySCF (4 atoms): 182 s on 8 vCPUs (AMD EPYC).", "CCSD(T) in a triple-zeta basis, and MP2 in that and a quadruple-zeta one, in PySCF, 2 runs (2 to 5 atoms): 4 to 143 s each on 4 vCPUs (AMD EPYC)."]}